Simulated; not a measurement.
{"material": "I-42d SiO₂(100) on Fd-3m MgSc₂S₄(100)", "family": "junctions of semiconductors and insulators", "design": {"substrate": "MgSc2S4", "film": "SiO2 I-42d", "fit": 1}, "method": "One abrupt interface between two stoichiometric slabs in vacuum, at 0 K, with the film strained to the substrate. Indices are on the axes of each space group's standard setting. Each crystal was relaxed beforehand in r²SCAN+rVV10 in VASP. The learned potential PET-MAD ranked its faces and endings, and with D3 chose the arrangement, and but for magnetic metals and some other magnets set the film's thinning and inner displacements and each slab's far face, which DFT holds as they are. r²SCAN+rVV10 in our DFT code (PAW, 480 eV, dipole correction) relaxed up to 6 Å on each side of the interface, and the same atoms of each slab alone, for up to three pairs of endings. The values are those of the pair with the highest work of separation less the cost of its two cuts, which is the potential's less what the bare slabs gain in DFT. That pair's bare film is then compared, by its shape, with a table, made once beforehand, of the substrates that this library's calculations relaxed for the same cut of its face. Here the most like of them lies clearly above the lowest in a cell that tiles this one, of those with no more paired anions. So the film is also started from that lowest slab, strained to fit, and relaxed and run in the same way as the search's. It ends 1.13 J/m² lower, so the work of separation, the film's bare levels and the dipole are that film's. The field that carries the film's band edges to the interface in the joined cell is still fitted with the search's own film. Band edges are those of the unstrained bulk crystals in HSE06, plus any spin–orbit shift, lined up by the atoms' potentials in each slab's middle, and followed to the interface along any field there.", "check_against_measurements": {"summary": "The valence offsets were compared with published measurements on 103 pairs, whatever face was measured, and the conduction offsets on 40, many of them derived from measured gaps. They were 0.91 and 0.93 eV off (root mean square). Half of the valence offsets were within 0.38 eV, but 19 missed by over 1 eV, and the worst by 3.9 eV. Sorted afterwards, those with a face that is said to be made neutral by a partly filled plane, or with a warning of a field, did no better than predicting no change, and those with a gap of over 6 eV were about 1.2 eV off. The work and the dipole are unchecked. About a fifth of the library was added after this comparison: most of its magnets, ordered alloys and semimetals, every crystal of over 24 atoms, and those with Pr, Nd or a noble gas.", "properties": {"valence offset": {"bar": "missed, with a mean error in a change of 0.92 eV, against a bar of 0.35 and 1.76 for predicting no change", "least_change_taken_as_resolved": "0.95 eV"}, "conduction offset": {"bar": "missed, with a mean error in a change of 0.70 eV, against a bar of 0.35 and 1.42 for predicting no change", "least_change_taken_as_resolved": "0.95 eV"}}}, "known_limit": "Our DFT code often warns that a k-mesh, which is shifted off Γ, lacks the crystal's symmetry. For 107 bulk crystals with that warning, the HSE06 gaps were within 0.1 eV of VASP's. Its effect on the slabs is untested.", "warnings": ["Nothing tests how far the two crystals would react in time, or whether this interface could be grown. Other faces, endings or oxygen contents can give very different values."], "caution": "Some of these results are doubtful; see the notes after them.", "substrate": {"formula": "MgSc2S4", "space_group": "Fd-3m", "lattice_lengths_A": [10.634, 10.634, 10.634], "face": "(100)", "cells_in_the_ending": 1, "outer_planes_before_relaxing": "ScS₂, Mg at 1.4 Å, Sc₂S₄ at 2.7 Å (the cut goes through a plane of Sc₂S₄, and leaves it partly filled, with ScS₂)", "on_the_relaxed_bare_face": "each element's outermost atom lies at a depth of 0.0 Å for S, 1.3 Å for Sc and 1.5 Å for Mg", "hse06_gap_eV": 2.61, "r2scan_rvv10_gap_without_spin_orbit_coupling_eV": 1.96, "spin_orbit_coupling_included": false, "bare_ionisation_energy_eV": 7.74, "bare_electron_affinity_eV": 5.13}, "film": {"formula": "SiO2", "space_group": "I-42d", "lattice_lengths_A": [4.886, 4.886, 7.298], "face": "(100)", "cells_in_the_ending": 1, "outer_planes_before_relaxing": "O, O at 0.7 Å, Si₂ at 1.2 Å, O at 1.7 Å (the cut goes through a plane of O₂, and leaves it partly filled, with O)", "on_the_relaxed_bare_face": "each element's outermost atom lies at a depth of 0.0 Å for O and 1.2 Å for Si", "note": "The lattice lengths are the unstrained crystal's, and the bare levels the strained film's.", "hse06_gap_eV": 7.83, "r2scan_rvv10_gap_without_spin_orbit_coupling_eV": 6.53, "spin_orbit_coupling_included": false, "bare_ionisation_energy_eV": 9.83, "bare_electron_affinity_eV": 2.0}, "fit": "3 cells of SiO₂(100) on 2 of MgSc₂S₄(100), with [001] along [011], in 113.1 Å² and 242 atoms; the film is strained by +3.0% and +2.6% in the plane and −0.8% along its normal", "values": {"valence_offset_eV": null, "conduction_offset_eV": null, "work_of_separation_J_per_m2": null, "shortest_distance_across_A": null, "interface_dipole_eV": null, "alignment": null}, "standard_errors": {}, "definitions": {"valence_offset_eV": "The film's valence edge less the substrate's.", "conduction_offset_eV": "The film's conduction edge less the substrate's.", "work_of_separation_J_per_m2": "The energy to part the interface into two relaxed slabs, with the film still strained.", "shortest_distance_across_A": "The shortest distance between an atom of the substrate and one of the film.", "interface_dipole_eV": "How far joining raises the film's levels against the substrate's, from where a common vacuum level puts them."}, "search": ["MgSc₂S₄ ends, before relaxing and in one cell of its face, in ScS₂, Mg at 1.4 Å, Sc₂S₄ at 2.7 Å (the cut goes through a plane of Sc₂S₄, and leaves it partly filled, with ScS₂)", "SiO₂ ends, before relaxing and in one cell of its face, in O, O at 0.7 Å, Si₂ at 1.2 Å, O at 1.7 Å (the cut goes through a plane of O₂, and leaves it partly filled, with O)"], "other_endings": [], "bonding": null, "structure": {"cell_A": [[7.52, 0.0, 0.0], [0.0, 15.039, 0.0], [0.0, 0.0, 51.84]], "symbols": "S Sc S Mg S S Sc Sc S S Mg S S Sc Sc S S Mg S S Sc Sc S S Mg S S Sc Sc S S Mg S S Sc Sc S S Mg S S Sc Sc S S Mg S Sc S S Sc S Mg S S Sc Sc S S Mg S S Sc Sc S S Mg S S Sc Sc S S Mg S S Sc Sc S S Mg S S Sc Sc S S Mg S S Sc Sc S S Mg S Sc S O O Si Si O O O O Si Si O O O O Si Si O O O O Si Si O O O O Si Si O O O O Si Si O O O O Si Si O O O O Si Si O O O O Si Si O O O O Si Si O O O O Si Si O O O O Si Si O O O O Si Si O O O O Si Si O O O O Si Si O O O O Si Si O O O O Si Si O O O O Si Si O O O O Si Si O O O O Si Si O O O O Si Si O O O O Si Si O O O O Si Si O O O O Si Si O O", "substrate_atoms": 98, "positions_from_the_learned_potential_A": [[5.63, 0.38, 6.57], [3.73, 0.36, 7.86], [1.78, 1.71, 7.31], [7.42, 0.27, 8.08], [3.67, 5.58, 9.25], [3.92, 1.96, 9.82], [1.82, 3.39, 9.34], [5.59, 3.92, 9.81], [7.28, 2.04, 9.81], [0.04, 5.49, 9.49], [3.81, 14.84, 11.06], [5.8, 3.9, 12.27], [1.83, 3.77, 12.03], [0.12, 5.68, 12.18], [0.02, 1.95, 12.29], [1.79, 0.05, 12.34], [5.83, 15.03, 12.35], [3.76, 3.76, 13.58], [-0.0, 1.77, 14.83], [-0.0, 5.75, 14.83], [5.64, -0.0, 14.9], [1.88, -0.0, 14.9], [3.76, 5.75, 14.98], [3.76, 1.77, 14.98], [-0.0, 3.76, 16.23], [1.99, -0.0, 17.48], [5.53, -0.0, 17.48], [3.76, 1.88, 17.56], [3.76, 5.64, 17.56], [5.53, 3.76, 17.64], [1.99, 3.76, 17.64], [0.0, 0.0, 18.89], [3.74, 5.52, 20.11], [3.73, 1.98, 20.12], [1.82, 3.77, 20.2], [5.59, 3.72, 20.24], [7.5, 2.0, 20.31], [7.43, 5.52, 20.29], [4.06, 15.02, 21.48], [5.61, 3.67, 22.87], [1.76, 3.93, 22.68], [7.26, 5.64, 22.84], [0.06, 1.94, 22.93], [1.98, 0.07, 22.78], [5.88, 0.04, 23.05], [3.46, 2.91, 24.1], [0.03, 5.43, 25.44], [1.66, 7.28, 25.38], [0.91, 2.18, 25.3], [5.63, 7.9, 6.57], [3.73, 7.88, 7.86], [1.78, 9.23, 7.31], [7.42, 7.79, 8.08], [3.67, 13.1, 9.25], [3.92, 9.48, 9.82], [1.82, 10.91, 9.34], [5.59, 11.44, 9.81], [7.28, 9.56, 9.81], [0.04, 13.01, 9.49], [3.81, 7.32, 11.06], [5.8, 11.42, 12.27], [1.83, 11.29, 12.03], [0.12, 13.2, 12.18], [0.02, 9.47, 12.29], [1.79, 7.57, 12.34], [5.83, 7.51, 12.35], [3.76, 11.28, 13.58], [-0.0, 9.29, 14.83], [-0.0, 13.27, 14.83], [5.64, 7.52, 14.9], [1.88, 7.52, 14.9], [3.76, 13.27, 14.98], [3.76, 9.29, 14.98], [-0.0, 11.28, 16.23], [1.99, 7.52, 17.48], [5.53, 7.52, 17.48], [3.76, 9.4, 17.56], [3.76, 13.16, 17.56], [5.53, 11.28, 17.64], [1.99, 11.28, 17.64], [-0.0, 7.52, 18.89], [3.79, 13.03, 20.12], [3.77, 9.5, 20.15], [1.88, 11.27, 20.22], [5.66, 11.28, 20.21], [0.01, 9.51, 20.3], [0.03, 13.06, 20.3], [3.78, 7.47, 21.57], [5.84, 11.36, 22.78], [1.74, 11.28, 22.76], [0.05, 13.29, 22.89], [7.43, 9.37, 22.88], [1.68, 7.46, 22.93], [5.68, 7.59, 23.03], [3.78, 11.03, 23.93], [0.56, 13.47, 25.49], [2.23, 0.29, 25.2], [0.47, 9.53, 25.47], [7.5, 9.98, 45.27], [1.83, 13.1, 44.37], [0.74, 14.38, 44.11], [2.42, 11.92, 43.54], [1.85, 10.48, 43.36], [3.82, 12.21, 42.85], [7.49, 13.76, 42.79], [5.57, 10.42, 41.99], [4.71, 11.71, 41.55], [6.54, 9.2, 41.58], [5.63, 12.95, 41.11], [7.47, 9.7, 40.35], [3.67, 11.3, 40.39], [1.82, 12.99, 39.59], [0.9, 9.24, 39.13], [2.75, 11.74, 39.13], [1.83, 10.49, 38.68], [3.7, 12.22, 37.92], [7.47, 13.77, 37.92], [5.58, 10.49, 37.16], [4.66, 11.74, 36.71], [6.51, 14.25, 36.71], [5.59, 12.99, 36.26], [7.46, 9.71, 35.49], [3.71, 11.27, 35.49], [1.82, 12.99, 34.74], [0.9, 9.24, 34.29], [2.75, 11.74, 34.29], [1.83, 10.49, 33.84], [3.7, 12.22, 33.07], [7.47, 13.77, 33.07], [5.58, 10.49, 32.32], [4.66, 11.74, 31.86], [6.51, 14.25, 31.86], [5.58, 13.0, 31.41], [7.41, 9.75, 30.64], [3.69, 11.29, 30.66], [1.77, 12.94, 29.78], [0.88, 9.2, 29.5], [2.74, 11.69, 29.42], [1.83, 10.4, 29.02], [3.68, 12.05, 28.18], [7.32, 13.89, 28.27], [5.88, 10.67, 27.46], [4.68, 11.68, 26.96], [6.58, 14.13, 26.86], [5.33, 13.15, 26.61], [3.91, 11.07, 25.74], [7.5, 4.97, 45.27], [1.83, 8.08, 44.37], [0.74, 9.37, 44.11], [2.42, 6.91, 43.54], [1.85, 5.47, 43.36], [3.82, 7.19, 42.85], [7.49, 8.74, 42.79], [5.57, 5.41, 41.99], [4.71, 6.69, 41.55], [6.54, 4.18, 41.58], [5.63, 7.93, 41.11], [7.47, 4.69, 40.35], [3.67, 6.29, 40.39], [1.82, 7.98, 39.59], [0.9, 4.22, 39.13], [2.75, 6.73, 39.13], [1.83, 5.47, 38.68], [3.7, 7.21, 37.92], [7.47, 8.76, 37.92], [5.58, 5.47, 37.16], [4.66, 6.73, 36.71], [6.51, 9.24, 36.71], [5.59, 7.98, 36.26], [7.46, 4.7, 35.49], [3.71, 6.25, 35.49], [1.82, 7.98, 34.74], [0.9, 4.22, 34.29], [2.75, 6.73, 34.29], [1.83, 5.47, 33.84], [3.7, 7.21, 33.07], [7.47, 8.76, 33.07], [5.58, 5.47, 32.32], [4.66, 6.73, 31.86], [6.51, 9.24, 31.86], [5.59, 7.98, 31.41], [7.51, 4.58, 30.63], [3.71, 6.24, 30.65], [1.73, 7.95, 30.07], [0.9, 4.25, 29.33], [2.7, 6.78, 29.52], [1.81, 5.54, 28.97], [3.58, 7.41, 28.32], [7.5, 8.69, 28.25], [5.31, 5.63, 27.46], [4.47, 6.96, 27.04], [6.58, 9.27, 27.04], [5.48, 8.16, 26.67], [3.43, 6.71, 25.84], [7.5, 14.99, 45.27], [1.83, 3.07, 44.37], [0.74, 4.36, 44.11], [2.42, 1.9, 43.54], [1.85, 0.46, 43.36], [3.82, 2.18, 42.85], [7.49, 3.73, 42.79], [5.57, 0.4, 41.99], [4.71, 1.68, 41.55], [6.54, 14.21, 41.58], [5.63, 2.92, 41.11], [7.47, 14.71, 40.35], [3.67, 1.28, 40.39], [1.82, 2.97, 39.59], [0.9, 14.25, 39.13], [2.75, 1.72, 39.13], [1.83, 0.46, 38.68], [3.7, 2.19, 37.92], [7.47, 3.75, 37.92], [5.58, 0.46, 37.16], [4.66, 1.72, 36.71], [6.51, 4.22, 36.71], [5.59, 2.97, 36.26], [7.46, 14.72, 35.49], [3.71, 1.24, 35.49], [1.82, 2.97, 34.74], [0.9, 14.25, 34.29], [2.75, 1.72, 34.29], [1.83, 0.46, 33.84], [3.7, 2.19, 33.07], [7.47, 3.75, 33.07], [5.58, 0.46, 32.32], [4.66, 1.72, 31.86], [6.51, 4.22, 31.86], [5.58, 2.97, 31.42], [7.51, 14.73, 30.68], [3.71, 1.34, 30.59], [1.89, 2.97, 29.48], [0.88, 14.24, 29.42], [2.84, 1.66, 29.27], [1.87, 0.39, 28.92], [3.87, 1.84, 28.02], [7.36, 4.01, 28.12], [5.99, 0.61, 26.87], [4.85, 1.76, 26.72], [6.37, 4.51, 26.96], [5.5, 3.23, 26.45], [3.93, 1.46, 25.41]], "relaxed_positions_A": [[5.63, 0.38, 6.57], [3.73, 0.36, 7.86], [1.78, 1.71, 7.31], [7.42, 0.27, 8.08], [3.67, 5.58, 9.25], [3.92, 1.96, 9.82], [1.82, 3.39, 9.34], [5.59, 3.92, 9.81], [7.28, 2.04, 9.81], [0.04, 5.49, 9.49], [3.81, 14.84, 11.06], [5.8, 3.9, 12.27], [1.83, 3.77, 12.03], [0.12, 5.68, 12.18], [0.02, 1.95, 12.29], [1.79, 0.05, 12.34], [5.83, 15.03, 12.35], [3.76, 3.76, 13.58], [0.0, 1.77, 14.83], [0.0, 5.75, 14.83], [5.64, 0.0, 14.9], [1.88, 0.0, 14.9], [3.76, 5.75, 14.98], [3.76, 1.77, 14.98], [0.0, 3.76, 16.23], [1.99, 0.0, 17.48], [5.53, 0.0, 17.48], [3.76, 1.88, 17.56], [3.76, 5.64, 17.56], [5.53, 3.76, 17.64], [1.99, 3.76, 17.64], [0.0, 0.0, 18.89], [3.73, 5.52, 20.12], [3.72, 1.99, 20.13], [1.82, 3.77, 20.2], [5.58, 3.72, 20.23], [7.49, 2.0, 20.33], [7.42, 5.52, 20.3], [4.07, 15.02, 21.48], [5.6, 3.68, 22.89], [1.75, 3.94, 22.7], [7.25, 5.64, 22.84], [0.05, 1.93, 22.95], [1.96, 0.07, 22.78], [5.87, 0.04, 23.08], [3.47, 2.95, 24.11], [0.02, 5.44, 25.46], [1.67, 7.27, 25.39], [0.88, 2.16, 25.32], [5.63, 7.9, 6.57], [3.73, 7.88, 7.86], [1.78, 9.23, 7.31], [7.42, 7.79, 8.08], [3.67, 13.1, 9.25], [3.92, 9.48, 9.82], [1.82, 10.91, 9.34], [5.59, 11.44, 9.81], [7.28, 9.56, 9.81], [0.04, 13.01, 9.49], [3.81, 7.32, 11.06], [5.8, 11.42, 12.27], [1.83, 11.29, 12.03], [0.12, 13.2, 12.18], [0.02, 9.47, 12.29], [1.79, 7.57, 12.34], [5.83, 7.51, 12.35], [3.76, 11.28, 13.58], [0.0, 9.29, 14.83], [0.0, 13.27, 14.83], [5.64, 7.52, 14.9], [1.88, 7.52, 14.9], [3.76, 13.27, 14.98], [3.76, 9.29, 14.98], [0.0, 11.28, 16.23], [1.99, 7.52, 17.48], [5.53, 7.52, 17.48], [3.76, 9.4, 17.56], [3.76, 13.16, 17.56], [5.53, 11.28, 17.64], [1.99, 11.28, 17.64], [0.0, 7.52, 18.89], [3.79, 13.02, 20.13], [3.77, 9.51, 20.16], [1.89, 11.27, 20.22], [5.67, 11.28, 20.2], [0.01, 9.51, 20.31], [0.03, 13.06, 20.31], [3.79, 7.47, 21.57], [5.83, 11.37, 22.8], [1.74, 11.28, 22.77], [0.04, 13.29, 22.9], [7.42, 9.37, 22.89], [1.68, 7.47, 22.95], [5.68, 7.6, 23.05], [3.77, 11.0, 23.94], [0.58, 13.46, 25.51], [2.23, 0.3, 25.2], [0.48, 9.52, 25.49], [7.5, 9.98, 45.27], [1.83, 13.09, 44.38], [0.74, 14.38, 44.11], [2.43, 11.92, 43.55], [1.85, 10.48, 43.37], [3.82, 12.2, 42.85], [7.49, 13.75, 42.79], [5.57, 10.42, 41.99], [4.72, 11.7, 41.55], [6.55, 9.19, 41.58], [5.64, 12.94, 41.11], [7.47, 9.7, 40.36], [3.67, 11.3, 40.4], [1.82, 12.99, 39.59], [0.9, 9.23, 39.14], [2.75, 11.74, 39.14], [1.83, 10.48, 38.69], [3.7, 12.21, 37.92], [7.47, 13.77, 37.92], [5.58, 10.48, 37.17], [4.66, 11.74, 36.71], [6.51, 14.25, 36.72], [5.59, 12.99, 36.26], [7.46, 9.71, 35.5], [3.71, 11.26, 35.5], [1.82, 12.99, 34.75], [0.9, 9.23, 34.29], [2.75, 11.74, 34.29], [1.83, 10.48, 33.84], [3.7, 12.21, 33.08], [7.47, 13.77, 33.08], [5.58, 10.48, 32.32], [4.66, 11.74, 31.87], [6.51, 14.25, 31.87], [5.59, 12.99, 31.42], [7.41, 9.74, 30.64], [3.69, 11.29, 30.67], [1.77, 12.93, 29.78], [0.89, 9.19, 29.51], [2.74, 11.68, 29.42], [1.85, 10.39, 29.04], [3.7, 12.04, 28.19], [7.32, 13.9, 28.28], [5.91, 10.66, 27.5], [4.7, 11.66, 26.98], [6.58, 14.13, 26.85], [5.35, 13.12, 26.62], [3.94, 11.02, 25.76], [7.5, 4.96, 45.27], [1.83, 8.08, 44.38], [0.74, 9.37, 44.11], [2.43, 6.91, 43.55], [1.85, 5.47, 43.37], [3.82, 7.19, 42.85], [7.49, 8.74, 42.79], [5.57, 5.41, 41.99], [4.72, 6.69, 41.55], [6.55, 4.18, 41.58], [5.64, 7.93, 41.11], [7.47, 4.68, 40.36], [3.67, 6.29, 40.4], [1.82, 7.98, 39.59], [0.9, 4.22, 39.14], [2.75, 6.73, 39.14], [1.83, 5.47, 38.69], [3.7, 7.2, 37.92], [7.47, 8.76, 37.92], [5.58, 5.47, 37.17], [4.66, 6.73, 36.71], [6.51, 9.23, 36.72], [5.59, 7.98, 36.26], [7.46, 4.69, 35.5], [3.71, 6.25, 35.5], [1.82, 7.98, 34.75], [0.9, 4.22, 34.29], [2.75, 6.73, 34.29], [1.83, 5.47, 33.84], [3.7, 7.2, 33.08], [7.47, 8.76, 33.08], [5.58, 5.47, 32.32], [4.66, 6.73, 31.87], [6.51, 9.23, 31.87], [5.59, 7.97, 31.42], [7.52, 4.57, 30.64], [3.72, 6.24, 30.66], [1.74, 7.94, 30.1], [0.9, 4.24, 29.33], [2.7, 6.77, 29.53], [1.81, 5.54, 28.99], [3.57, 7.42, 28.33], [7.52, 8.66, 28.26], [5.3, 5.63, 27.48], [4.47, 6.96, 27.05], [6.6, 9.27, 27.06], [5.48, 8.17, 26.7], [3.43, 6.72, 25.85], [7.5, 14.99, 45.27], [1.83, 3.07, 44.38], [0.74, 4.35, 44.11], [2.43, 1.89, 43.55], [1.85, 0.45, 43.37], [3.82, 2.17, 42.85], [7.49, 3.73, 42.79], [5.57, 0.39, 41.99], [4.72, 1.68, 41.55], [6.55, 14.21, 41.58], [5.64, 2.92, 41.11], [7.47, 14.71, 40.36], [3.67, 1.27, 40.4], [1.82, 2.96, 39.59], [0.9, 14.24, 39.14], [2.75, 1.71, 39.14], [1.83, 0.46, 38.69], [3.7, 2.19, 37.92], [7.47, 3.74, 37.92], [5.58, 0.46, 37.17], [4.66, 1.71, 36.71], [6.51, 4.22, 36.72], [5.59, 2.96, 36.26], [7.46, 14.72, 35.5], [3.71, 1.24, 35.5], [1.82, 2.96, 34.75], [0.9, 14.24, 34.29], [2.75, 1.71, 34.29], [1.83, 0.46, 33.84], [3.7, 2.19, 33.08], [7.47, 3.74, 33.08], [5.58, 0.46, 32.32], [4.66, 1.71, 31.87], [6.51, 4.22, 31.87], [5.59, 2.97, 31.44], [7.51, 14.72, 30.69], [3.72, 1.34, 30.6], [1.89, 2.96, 29.49], [0.88, 14.23, 29.42], [2.84, 1.65, 29.27], [1.87, 0.39, 28.94], [3.87, 1.82, 28.02], [7.36, 4.01, 28.13], [5.96, 0.6, 26.86], [4.84, 1.76, 26.72], [6.36, 4.51, 26.97], [5.5, 3.23, 26.47], [3.91, 1.48, 25.41]], "largest_force_eV_per_A": 0.056}, "notes_on_the_results": {"warnings": ["MgSc₂S₄'s bare levels, and so the dipole, are those of its partly filled plane, and may be far from a real surface's. So may the line-up, where the crystals hardly bond.", "Alone, the slab of SiO₂ has states deep in its gap, as a face that isn't fully reconstructed does. Its bare levels, the dipole and the work may therefore be far from a real surface's, and so may the line-up where the crystals hardly bond.", "The joined cell has rearranged, moving an atom of S in MgSc₂S₄ by 3.3 Å, and another search could end elsewhere.", "Alone, the slab of MgSc₂S₄ has rearranged, moving an atom of S by 2.0 Å. Its bare levels are that slab's, and the work is measured against it.", "Alone, the slab of SiO₂ has rearranged, moving an atom of O by 2.2 Å. Its bare levels are that slab's, and the work is measured against it.", "The joined cell is the search's own, and wasn't started again from the lower bare film, so it may not be the lowest. A lower one would have a higher work, and could have another line-up and dipole.", "The comparison with measurements had each search's own bare slabs and joined cell, so it doesn't test a work that is found this way."], "why_null": "Values of valence_offset_eV, conduction_offset_eV, work_of_separation_J_per_m2, shortest_distance_across_A, interface_dipole_eV, alignment and bonding that aren't known to be sound are left out."}, "run_times": ["structure search with the learned potential PET-MAD and D3 (242 atoms): 772 s on 16 vCPUs (Intel Xeon).", "r²SCAN+rVV10 potentials and edges of a bulk crystal in our DFT code, 2 runs (6 to 14 atoms): 6 to 10 s each on 16 vCPUs (AMD EPYC).", "HSE06 band edges of a bulk crystal in our DFT code, 2 runs (6 to 14 atoms): 8 to 12 s each on 16 vCPUs (AMD EPYC).", "r²SCAN+rVV10 relaxation of a slab in our DFT code, 3 runs (98 to 242 atoms): 74 to 841 s each on 16 vCPUs (AMD EPYC, Intel Xeon).", "r²SCAN+rVV10 single point of a slab in our DFT code, 3 runs (98 to 242 atoms): 90 to 315 s each on 16 vCPUs (AMD EPYC, Intel Xeon).", "r²SCAN+rVV10 relaxation of the film that starts from the table's slab in our DFT code (144 atoms): 170 s on 16 vCPUs (Intel Xeon).", "r²SCAN+rVV10 single point of the film that starts from the table's slab in our DFT code (144 atoms): 94 s on 16 vCPUs (Intel Xeon).", "HSE06 band edges of MgSc₂S₄, at listed points and over the zone, in our DFT code (14 atoms): 20 s on 16 vCPUs (Intel Xeon).", "HSE06 band edges of SiO₂, at listed points and over the zone, in our DFT code (6 atoms): 9 s on 16 vCPUs (AMD EPYC)."]}